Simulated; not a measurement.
{"property": "nucleation of a metal on a surface: a small cluster, flat against heaped", "metal": "Nb", "atoms": 4, "substrate": "bare TaC(100)", "series": ["Nb clusters on bare TaC(100), by the number of atoms", "Clusters of 4 atoms on bare TaC(100), by the metal", "Clusters of 4 Nb atoms, by the substrate"], "slab": "The slab was cut from the bulk crystal, with 4 atomic layers. The lowest 2 are held at the bulk's places. Its cell has 104 atoms. ", "method": "Plane-wave PAW DFT, with a dipole correction, a 3×3 k-mesh and 0.15 eV of Gaussian smearing, from which the energies are extrapolated to none. r²SCAN+rVV10 (cutoff 450 eV) chose the structures. RPBE (420 eV) and PBEsol (420 eV) relaxed those again wherever they give a value, with no wider search. All are on r²SCAN+rVV10's lattice. In the DFT code each final energy had a search for lower electronic states with collinear spins, which doesn't try every magnetic order. There is no spin–orbit, zero-point or thermal term, and no vibrations were calculated. The free atom is in each method's lowest state, which needn't be the real atom's.", "search": "The learned potentials PET-MAD-S v1.6.0 and PET-OMat-S v1.0.0 (with D3) and a third one relaxed 450 random, grown and altered starts, and any that split or came within 4.3 Å of its periodic image was dropped. r²SCAN+rVV10 at 450 eV on a 2×2 k-mesh shifted off Γ began to relax 15 of their low structures, and went on with 5, of which 3 had the full settings. A potential also chose some of the relaxations' steps, but every structure here ends on DFT's own forces (at most 0.06 eV/Å, or 0.08 in the other relaxed methods).", "definitions": "A cluster is heaped if an atom sits on top of others, or stands over 1.2 Å above one and clearly further from the slab, so an upright one counts. Any other is called flat, and can be tilted, puckered or even three-dimensional. Either may be a saddle. One under which a bond of the slab has parted counts apart, as reacted. Reactions, alloying and defects weren't searched for. But for their difference, the energies are of the lower of flat and heaped, and a positive binding is a gain.", "known_errors": "This method missed our own marks against measurements. In r²SCAN+rVV10, dimers' binding on metals had a median error of 47% (0.09 eV; always guessing the measured median gives 34%), too strong in 6 of 14, with the right sign in 10 of 11 changes over 0.1 eV. Lone atoms' binding, nearly all on metals, had a median error of 26% (0.53 eV; always guessing the measured median gives 15%), too strong in 21 of 26, with the right sign in 48 of 62 changes over 0.1 eV. Whether the flat cluster of six is the lower gave the observed wetting in 50 of 59 pairs, and wrongly said 'wets' in 9 and 'does not wet' in 0, while guessing that metals alone are wetted gets 50. No nitride, silica or passivated face was among these. A search of twice the effort from another seed, on 25 random pairs of this sort, ended over 0.1 eV lower for 8 of 129 structures and as much higher for 1 (by at most 1.2 eV, or 11% of that one's binding against free atoms). It found 6 forms that the first hadn't, and missed 3. With a denser mesh (and a metal one layer thicker) or a wider sheet, the binding per atom of 12 clusters of four against free atoms moved by at most 0.09 eV (2%). Heaped less flat moved by at most 0.11 eV (10% of its mean size), but for one case whose new search missed the lowest heap, by 2.0 eV.", "doubts": ["Some of these results are doubtful; see the notes after them."], "energies_eV": {"heaped less flat, for the whole cluster (positive if flat is lower)": {"r²SCAN+rVV10": 3.24, "RPBE": 2.91, "PBEsol": 3.45}, "binding per atom, against lone adatoms": {"r²SCAN+rVV10": 1.51, "RPBE": 1.51, "PBEsol": 1.69}, "binding of the last atom, against a lone adatom": {"r²SCAN+rVV10": 2.94, "RPBE": 2.86, "PBEsol": 3.13}, "energy per atom over the bulk metal": {"r²SCAN+rVV10": 0.93, "RPBE": 0.91, "PBEsol": 0.93}, "binding per atom, against free atoms": {"r²SCAN+rVV10": 5.83, "RPBE": 5.47, "PBEsol": 6.78}, "binding against two clusters, of 2 and 2 atoms": {"r²SCAN+rVV10": 2.34, "RPBE": 2.06, "PBEsol": 2.26}}, "agreement_on_the_sign": {"heaped less flat, for the whole cluster (positive if flat is lower)": "all 3 methods agree", "binding per atom, against lone adatoms": "all 3 methods agree"}, "structures_in_r²SCAN+rVV10": {"surface_cell_ang": [[11.35, 0.0], [0.0, 11.35]], "flat": {"shape": "planar", "raised_atoms": 0, "distances_between_neighbours_ang": [2.6, 2.6, 2.61, 2.61, 3.13], "each_atom's_nearest_in_the_slab_ang": ["C 2.05", "C 2.17", "C 2.17", "C 2.05"], "heights_over_the_clean_slab's_highest_atom_but_H_ang": [1.95, 2.08, 2.08, 1.95], "largest_move_of_a_slab_atom_but_H_ang": 0.12, "bader_charge_e": 1.24, "atoms'_Hirshfeld_moments_muB": [0.4, 0.5, 0.5, 0.4], "moment_of_the_cell_muB": 1.8, "work_function_eV": 3.42, "binding_within_the_cluster_lifted_off_and_frozen_eV": 9.65, "binding_of_that_frozen_cluster_to_the_slab_eV": 13.69, "distance_to_its_periodic_image_ang": 7.3, "atoms_from_its_middle_ang": ["Nb -2.04 -0.39 -0.07", "Nb 0.30 -1.53 0.07", "Nb -0.30 1.53 0.07", "Nb 2.04 0.39 -0.07"], "nearest_slab_atoms_ang": ["C -2.20 -0.44 -2.11", "C 2.20 0.44 -2.11", "C -0.43 2.19 -2.00", "C 0.43 -2.19 -2.00", "Ta 0.00 0.00 -2.18", "Ta -2.69 1.80 -2.12", "Ta 2.69 -1.80 -2.12", "Ta 1.80 2.69 -2.12", "Ta -1.80 -2.69 -2.12", "Ta -4.42 -0.90 -2.18", "Ta 4.42 0.90 -2.18"]}, "heaped": {"shape": "three-dimensional", "raised_atoms": 1, "distances_between_neighbours_ang": [2.59, 2.59, 2.59, 2.59, 2.81, 3.08], "each_atom's_nearest_in_the_slab_ang": ["Ta 4.31", "C 2.07", "C 2.19", "C 2.19"], "heights_over_the_clean_slab's_highest_atom_but_H_ang": [4.16, 1.98, 2.1, 2.1], "largest_move_of_a_slab_atom_but_H_ang": 0.13, "bader_charge_e": 1.1, "atoms'_Hirshfeld_moments_muB": [2.2, 0.0, 0.1, 0.1], "moment_of_the_cell_muB": 3.1, "work_function_eV": 3.46, "binding_within_the_cluster_lifted_off_and_frozen_eV": 10.98, "binding_of_that_frozen_cluster_to_the_slab_eV": 9.11, "distance_to_its_periodic_image_ang": 8.4, "atoms_from_its_middle_ang": ["Nb 0.28 0.06 1.58", "Nb -1.46 -0.28 -0.60", "Nb 0.30 1.62 -0.49", "Nb 0.88 -1.40 -0.48"], "nearest_slab_atoms_ang": ["C -1.58 -0.31 -2.67", "C 0.21 2.32 -2.56", "C 1.08 -2.07 -2.56", "Ta 0.68 0.13 -2.72", "Ta -2.04 1.94 -2.67", "Ta -1.15 -2.58 -2.67", "Ta -3.81 -0.76 -2.74", "Ta 2.43 2.78 -2.74", "Ta 3.31 -1.63 -2.74"]}}, "lone_adatom": {"binding_against_the_free_atom_eV": {"r²SCAN+rVV10": 4.33, "RPBE": 3.96, "PBEsol": 5.09}, "in_r²SCAN+rVV10": {"each_atom's_nearest_in_the_slab_ang": ["C 1.94"], "heights_over_the_clean_slab's_highest_atom_but_H_ang": [1.84], "largest_move_of_a_slab_atom_but_H_ang": 0.14, "bader_charge_e": 0.41, "atoms'_Hirshfeld_moments_muB": [0.0], "moment_of_the_cell_muB": 0.0, "work_function_eV": 3.18}}, "free_atom's_unpaired_electrons": {"r²SCAN+rVV10": 5.0, "RPBE": 5.0, "PBEsol": 5.0}, "bulk_metal_cohesive_energy_eV": {"r²SCAN+rVV10": 6.76, "RPBE": 6.39, "PBEsol": 7.7}, "clean_slab_in_r²SCAN+rVV10": {"work_function_eV": 3.57}, "other_runs": "Those of the lone adatom, the clean slab and the other references are in this pair's record of two atoms, and each smaller cluster's in its own.", "notes_on_the_results": {"doubts": ["The program questioned the state or energy of the heaped cluster in r²SCAN+rVV10 (reoriented_spins) and the free atom in PBEsol (fractionally_occupied_shell)."]}, "run_times": ["relaxations with a learned potential, and not DFT, 5 runs (108 atoms): 1 to 20 s each on one shared H100.", "search for a cluster's structures on the learned potential PET-MAD-S v1.6.0 (108 atoms): 443 s on 8 vCPUs (AMD EPYC).", "search for a cluster's structures on the learned potential PET-OMat-S v1.0.0 (108 atoms): 397 s on 8 vCPUs (AMD EPYC).", "r²SCAN+rVV10 points of a first look at a cluster, in the DFT code, 7 runs (108 atoms): 12 to 16 s each on one H100.", "r²SCAN+rVV10 points of a first look at a cluster (first steps chosen on PET-MAD-S v1.6.0, corrected to them), in the DFT code, 5 runs (108 atoms): 19 to 32 s each on one H100.", "r²SCAN+rVV10 points of a first look at a cluster (first steps chosen on PET-OMat-S v1.0.0, corrected to them), in the DFT code, 3 runs (108 atoms): 18 to 25 s each on one H100.", "r²SCAN+rVV10 points that relax a cluster (first steps chosen on PET-MAD-S v1.6.0, corrected to them), in the DFT code, 4 runs (108 atoms): 17 to 63 s each on one H100.", "r²SCAN+rVV10 points that relax a cluster (first steps chosen on PET-OMat-S v1.0.0, corrected to them), in the DFT code (108 atoms): 26 s on one H100.", "r²SCAN+rVV10 points that relax a cluster, with the search for lower states (first steps chosen on PET-MAD-S v1.6.0, corrected to them), in the DFT code, 2 runs (108 atoms): 200 to 222 s each on one H100.", "r²SCAN+rVV10 points that relax a cluster, with the search for lower states (first steps chosen on PET-OMat-S v1.0.0, corrected to them), in the DFT code (108 atoms): 232 s on one H100.", "RPBE points that relax a cluster, with the search for lower states (first steps chosen on PET-MAD-S v1.6.0, corrected to them), in the DFT code, 2 runs (108 atoms): 51 to 80 s each on one H100.", "PBEsol points that relax a cluster, with the search for lower states (first steps chosen on PET-MAD-S v1.6.0, corrected to them), in the DFT code, 2 runs (108 atoms): 85 to 99 s each on one H100.", "r²SCAN+rVV10 single points of a cluster lifted off its slab, with the search for lower states, in the DFT code, 2 runs (4 atoms): 14 to 22 s each on one H100."]}